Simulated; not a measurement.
{"material": "amorphous Mg₄₂Al₃₃Si₂₅ oxide", "family": "silicate, aluminate and oxynitride glasses", "design": {"Al": 33, "Mg": 42, "Sr": 0, "La": 0, "Y": 0, "Sc": 0, "Ta": 0, "Ti": 0, "nitrogen": 0}, "nominal_atomic_percent": {"Mg": 17.39, "Al": 13.66, "Si": 10.35, "O": 58.59}, "method": "One small cell of this glass, which a learned potential quenched from the melt. r²SCAN in the DFT code relaxed the atoms without spin, in a cell whose volume the potential had set, and HSE06 was run on the result. A gap lies between a cell's highest filled and lowest empty levels at Γ, so tail and defect states count. The formation energy is from the elements' crystals and O₂ and N₂ molecules, with no correction. The quench is many orders of magnitude faster than any real melt's, and the glass has no hydrogen or pores, so a deposited film may be denser or lighter. This composition may crystallise or unmix when it is really melted.", "check_against_measurements": "None of these values has been checked against measurements.", "atoms_in_the_cell": {"Al": 12, "Mg": 14, "O": 48, "Si": 8}, "shows_crystalline_order": false, "formation_energy_ev_per_atom": -2.971, "r2scan_gap_ev": 3.535, "hse06_gap_ev": 4.565, "relaxation": {"converged": true, "steps": 6, "energy_change_ev": -0.107, "largest_force_left_ev_per_angstrom": 0.028}, "structure_from_the_learned_potential": {"cubic_cell_side_angstrom": 9.979, "positions_angstrom": {"Al": [[3.221, 9.206, 2.668], [4.869, 1.642, 6.121], [1.827, 1.663, 2.731], [5.027, 6.004, 0.148], [6.759, 4.679, 7.832], [8.251, 0.579, 0.549], [5.675, 3.969, 4.611], [2.213, 0.077, 5.608], [2.56, 6.829, 0.871], [1.151, 7.316, 5.695], [8.529, 5.051, 3.375], [9.137, 5.104, 6.24]], "Mg": [[9.052, 3.097, 8.736], [7.617, 2.416, 5.707], [5.752, 1.581, 2.747], [2.009, 2.607, 7.165], [5.926, 8.519, 3.311], [1.533, 4.842, 3.483], [3.854, 8.845, 7.582], [4.109, 4.722, 7.096], [0.166, 8.138, 2.71], [0.204, 0.447, 7.865], [6.337, 7.259, 6.436], [5.303, 9.167, 0.378], [8.496, 9.182, 5.291], [7.037, 3.743, 1.122]], "O": [[3.927, 0.092, 9.246], [5.294, 5.437, 8.519], [9.786, 5.053, 4.575], [8.969, 3.456, 6.804], [4.388, 6.674, 6.204], [0.183, 2.144, 2.936], [6.416, 1.232, 6.994], [3.903, 0.205, 6.106], [2.369, 0.748, 1.335], [4.519, 5.17, 4.086], [9.16, 9.825, 2.017], [2.035, 8.104, 1.981], [2.232, 4.542, 7.709], [9.257, 1.325, 9.378], [6.074, 3.98, 6.353], [4.829, 9.912, 2.295], [7.349, 3.784, 9.191], [8.336, 6.739, 2.879], [3.486, 2.699, 0.114], [2.029, 8.537, 6.579], [7.272, 4.04, 3.913], [3.643, 5.179, 0.997], [8.424, 9.564, 7.273], [8.897, 4.453, 1.695], [7.633, 1.742, 1.866], [0.122, 8.242, 4.664], [2.235, 6.272, 4.703], [2.336, 0.327, 3.821], [6.903, 0.139, 9.498], [5.877, 8.643, 7.749], [1.754, 1.41, 8.712], [1.824, 6.777, 9.234], [8.936, 6.841, 0.464], [2.61, 3.282, 2.607], [1.133, 5.752, 1.689], [8.237, 0.993, 4.386], [4.203, 7.509, 0.393], [3.747, 2.893, 6.493], [0.436, 6.207, 6.971], [5.252, 3.259, 1.897], [6.515, 5.787, 1.089], [6.884, 8.241, 4.896], [4.093, 7.848, 3.708], [1.02, 1.183, 6.203], [0.165, 4.789, 9.293], [6.813, 8.348, 1.495], [7.73, 5.917, 6.951], [5.535, 2.179, 4.556]], "Si": [[2.893, 1.18, 9.807], [9.796, 5.466, 0.786], [7.595, 6.967, 1.436], [6.922, 9.893, 7.852], [3.866, 6.547, 4.666], [8.858, 1.221, 2.932], [3.748, 3.598, 1.437], [1.256, 5.631, 8.303]]}}, "structure_relaxed_by_dft": {"cubic_cell_side_angstrom": 9.979, "positions_angstrom": {"Al": [[3.238, 9.164, 2.693], [4.848, 1.699, 6.113], [1.812, 1.629, 2.689], [5.013, 5.993, 0.176], [6.768, 4.683, 7.861], [8.239, 0.584, 0.561], [5.689, 3.97, 4.649], [2.22, 0.094, 5.585], [2.546, 6.835, 0.883], [1.166, 7.303, 5.689], [8.538, 5.07, 3.379], [9.139, 5.092, 6.248]], "Mg": [[9.086, 3.086, 8.75], [7.631, 2.389, 5.739], [5.728, 1.571, 2.754], [1.979, 2.633, 7.081], [5.944, 8.504, 3.314], [1.553, 4.818, 3.49], [3.884, 8.867, 7.514], [4.119, 4.722, 7.105], [0.142, 8.147, 2.735], [0.191, 0.481, 7.855], [6.352, 7.28, 6.448], [5.281, 9.176, 0.346], [8.489, 9.182, 5.319], [7.038, 3.73, 1.122]], "O": [[3.882, 0.068, 9.22], [5.303, 5.438, 8.548], [9.805, 5.059, 4.569], [9.033, 3.441, 6.816], [4.416, 6.682, 6.213], [0.184, 2.146, 2.956], [6.379, 1.253, 7.006], [3.894, 0.26, 6.1], [2.309, 0.749, 1.27], [4.564, 5.186, 4.094], [9.156, 9.833, 2.034], [2.013, 8.101, 2.002], [2.257, 4.535, 7.76], [9.284, 1.316, 9.42], [6.058, 3.96, 6.402], [4.83, 9.89, 2.283], [7.386, 3.78, 9.202], [8.34, 6.75, 2.865], [3.511, 2.677, 0.086], [2.074, 8.528, 6.519], [7.295, 4.084, 3.973], [3.624, 5.157, 0.998], [8.404, 9.615, 7.283], [8.89, 4.434, 1.704], [7.629, 1.749, 1.886], [0.092, 8.203, 4.68], [2.261, 6.245, 4.71], [2.342, 0.314, 3.791], [6.875, 0.201, 9.511], [5.882, 8.655, 7.775], [1.759, 1.463, 8.635], [1.818, 6.795, 9.24], [8.897, 6.792, 0.431], [2.621, 3.25, 2.594], [1.112, 5.75, 1.699], [8.244, 0.978, 4.403], [4.2, 7.5, 0.442], [3.687, 2.966, 6.327], [0.452, 6.191, 6.976], [5.254, 3.249, 1.888], [6.497, 5.772, 1.123], [6.873, 8.274, 4.917], [4.106, 7.843, 3.727], [0.999, 1.163, 6.165], [0.182, 4.772, 9.309], [6.819, 8.342, 1.461], [7.725, 5.898, 6.941], [5.586, 2.184, 4.561]], "Si": [[2.857, 1.187, 9.758], [9.784, 5.444, 0.788], [7.581, 6.953, 1.429], [6.901, 9.927, 7.867], [3.89, 6.54, 4.684], [8.852, 1.221, 2.949], [3.75, 3.572, 1.409], [1.265, 5.627, 8.319]]}}, "run_times": ["a learned potential's quench at 7 K/ps in LAMMPS, 4 melts to a run, 4 runs (396 atoms): 4,157 to 4,223 s each on 4 vCPUs (AMD EPYC).", "a learned potential's quench of 6 small cells in LAMMPS (77 atoms): 293 s on 4 vCPUs (AMD EPYC).", "r²SCAN relaxation, 6 runs (77 to 82 atoms): 19 to 40 s each on 16 vCPUs (Intel Xeon).", "r²SCAN single point, 6 runs (77 to 82 atoms): 8 to 19 s each on 16 vCPUs (Intel Xeon).", "HSE06 single point, 6 runs (77 to 82 atoms): 20 to 64 s each on 16 vCPUs (Intel Xeon)."]}